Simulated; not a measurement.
{"step": "Al(C2H5)F* → Al(C2H5)* + F*", "face": "RuAl(100)", "method": "r²SCAN+rVV10 single points in two plane-wave PAW programs, our DFT code and VASP 6.6.1 (at 600 eV, mostly on its GW or hard potentials, with real-space projectors and from a rough start in RPBE), on a saddle and the minima on its two sides, as rev-vdW-DF2 made them from a learned potential's path. They share the slab of 84 atoms, the k-mesh and the smearing. Both values are without spin, so that they can be compared. rev-vdW-DF2 found no moment at the saddle, though r²SCAN may have a lower, magnetic state. The minima needn't be the lowest states of the reactants and products, and a star marks what is adsorbed. This tests the programs, and says nothing of the functional's own error.", "bonded": {"before": "Al to 4 Al and 1 Ru; C to 1 Al; F to 1 Al", "top": "Al to 2 Al; C to 1 Al; F to 1 Al", "after": "Al to 4 Al and 1 Ru; C to 1 Al; F to 1 Al"}, "top_above_the_minimum_before_it_eV": {"our DFT code": 0.751, "VASP": 0.754, "difference": "0.003 eV, 0.4% of their mean size"}, "top_above_the_minimum_after_it_eV": {"our DFT code": 0.259, "VASP": 0.265, "difference": "0.006 eV, 2.3% of their mean size"}, "run_times": ["r²SCAN+rVV10 single point on a slab in our DFT code, with a search for lower electronic states, 3 runs (93 atoms): 161 to 218 s each on 16 vCPUs (AMD EPYC, Intel Xeon)."]}